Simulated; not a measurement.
{"material": "R-3m GeSb₂Te₄(0001) on Fdd2 Sr₃P₄(010)", "family": "junctions of semiconductors and insulators", "design": {"substrate": "Sr3P4", "film": "GeSb2Te4", "fit": 1}, "method": "One abrupt interface between two stoichiometric slabs in vacuum, at 0 K, with the film strained to the substrate. Indices are on the axes of each space group's standard setting. Each crystal was relaxed beforehand in r²SCAN+rVV10 in VASP. The learned potential PET-MAD ranked its faces and endings, and with D3 chose the arrangement, and but for magnetic metals and some other magnets set the film's thinning and inner displacements and each slab's far face, which DFT holds as they are. r²SCAN+rVV10 in our DFT code (PAW, 480 eV, dipole correction) relaxed up to 6 Å on each side of the interface, and the same atoms of each slab alone, for up to three pairs of endings. The values are those of the pair with the highest work of separation less the cost of its two cuts, which is the potential's less what the bare slabs gain in DFT. Band edges are those of the unstrained bulk crystals in HSE06, plus any spin–orbit shift, lined up by the atoms' potentials in each slab's middle, and followed to the interface along any field there. The spin–orbit shifts of GeSb₂Te₄ are HSE06's own, on that build. They're how far the whole zone's edges move, against the mean potential, when the coupling is turned on. The spin–orbit shifts of Sr₃P₄ are from r²SCAN in VASP.", "check_against_measurements": {"summary": "The valence offsets were compared with published measurements on 103 pairs, whatever face was measured, and the conduction offsets on 40, many of them derived from measured gaps. They were 0.91 and 0.93 eV off (root mean square). Half of the valence offsets were within 0.38 eV, but 19 missed by over 1 eV, and the worst by 3.9 eV. Sorted afterwards, those with a face that is said to be made neutral by a partly filled plane, or with a warning of a field, did no better than predicting no change, and those with a gap of over 6 eV were about 1.2 eV off. The work and the dipole are unchecked. About a fifth of the library was added after this comparison: most of its magnets, ordered alloys and semimetals, every crystal of over 24 atoms, and those with Pr, Nd or a noble gas.", "properties": {"valence offset": {"bar": "missed, with a mean error in a change of 0.92 eV, against a bar of 0.35 and 1.76 for predicting no change", "least_change_taken_as_resolved": "0.95 eV"}, "conduction offset": {"bar": "missed, with a mean error in a change of 0.70 eV, against a bar of 0.35 and 1.42 for predicting no change", "least_change_taken_as_resolved": "0.95 eV"}}}, "known_limit": "Our DFT code often warns that a k-mesh, which is shifted off Γ, lacks the crystal's symmetry. For 107 bulk crystals with that warning, the HSE06 gaps were within 0.1 eV of VASP's. Its effect on the slabs is untested.", "warnings": ["GeSb₂Te₄ is a small ordered cell, which stands for a crystal whose mixed atoms are usually disordered. Its gap and band edges may differ from a random one's by a few tenths of an eV.", "Nothing tests how far the two crystals would react in time, or whether this interface could be grown. Other faces, endings or oxygen contents can give very different values."], "caution": "Some of these results are doubtful; see the notes after them.", "substrate": {"formula": "Sr3P4", "space_group": "Fdd2", "lattice_lengths_A": [14.271, 17.356, 5.837], "face": "(010)", "cells_in_the_ending": 1, "outer_planes_before_relaxing": "SrP, SrP₂ at 1.4 Å, SrP at 2.8 Å", "on_the_relaxed_bare_face": "each element's outermost atom lies at a depth of 0.0 Å for Sr and 0.0 Å for P", "hse06_gap_eV": 1.5, "r2scan_rvv10_gap_without_spin_orbit_coupling_eV": 1.08, "spin_orbit_coupling_included": true, "bare_ionisation_energy_eV": 3.78, "bare_electron_affinity_eV": 2.28}, "film": {"formula": "GeSb2Te4", "space_group": "R-3m", "lattice_lengths_A": [4.26, 4.26, 41.25], "face": "(0001)", "cells_in_the_ending": 1, "outer_planes_before_relaxing": "Te, Sb at 1.7 Å", "on_the_relaxed_bare_face": "each element's outermost atom lies at a depth of 0.0 Å for Te, 1.7 Å for Sb and 5.4 Å for Ge", "note": "The lattice lengths are the unstrained crystal's, and the bare levels the strained film's.", "hse06_gap_eV": 0.12, "r2scan_rvv10_gap_without_spin_orbit_coupling_eV": 0.31, "spin_orbit_coupling_included": true, "bare_ionisation_energy_eV": 4.55, "bare_electron_affinity_eV": 4.43}, "fit": "8 cells of GeSb₂Te₄(0001) on 3 of Sr₃P₄(010), with [5-4-10] along [103], in 125.0 Å² and 238 atoms; the film is strained by +2.8% and −3.3% in the plane and +0.5% along its normal", "values": {"valence_offset_eV": 0.35, "conduction_offset_eV": -1.03, "work_of_separation_J_per_m2": 0.47, "shortest_distance_across_A": 2.85, "interface_dipole_eV": 1.11, "alignment": "straddling (type I), with the lower conduction edge in GeSb₂Te₄ and the higher valence edge in GeSb₂Te₄"}, "standard_errors": {}, "definitions": {"valence_offset_eV": "The film's valence edge less the substrate's.", "conduction_offset_eV": "The film's conduction edge less the substrate's.", "work_of_separation_J_per_m2": "The energy to part the interface into two relaxed slabs, with the film still strained.", "shortest_distance_across_A": "The shortest distance between an atom of the substrate and one of the film.", "interface_dipole_eV": "How far joining raises the film's levels against the substrate's, from where a common vacuum level puts them."}, "search": ["the learned potential PET-MAD, with D3's dispersion, relaxed 32 placings, and has a work of separation of 0.56 J/m² for this one", "Sr₃P₄ ends, before relaxing and in one cell of its face, in SrP, SrP₂ at 1.4 Å, SrP at 2.8 Å", "GeSb₂Te₄ ends, before relaxing and in one cell of its face, in Te, Sb at 1.7 Å"], "other_endings": [], "bonding": "shortest distance across 2.85 Å (Te–P, the film's atom first); contacts within 1.17 times their covalent radii and 0.7 Å of both atoms' shortest: Te–P 0.8 per nm² at 2.85 Å, Te–Sr 5.6 per nm² at 3.26–3.66 Å", "structure": {"cell_A": [[-8.756, -7.136, 0.0], [8.756, -7.136, 0.0], [0.0, 0.0, 64.8]], "symbols": "Sr P P Sr P P Sr Sr P P Sr P P Sr Sr P P Sr P P Sr Sr P P Sr P P Sr Sr P P Sr P P Sr Sr P P Sr P P Sr Sr P P Sr P P Sr Sr P P Sr P P Sr Sr P P Sr P P Sr Sr P P Sr P P Sr Sr P P Sr P P Sr Sr P P Sr P P Sr Sr P P Sr P P Sr Sr P P Sr P P Sr Sr P P Sr P P Sr Sr P P Sr P P Sr Sr P P Sr P P Sr Sr P P Sr P P Sr Te Sb Te Ge Te Sb Te Te Sb Te Ge Te Sb Te Te Sb Te Ge Te Sb Te Te Sb Te Ge Te Sb Te Te Sb Te Ge Te Sb Te Te Sb Te Ge Te Sb Te Te Sb Te Ge Te Sb Te Te Sb Te Ge Te Sb Te Te Sb Te Ge Te Sb Te Te Sb Te Ge Te Sb Te Te Sb Te Ge Te Sb Te Te Sb Te Ge Te Sb Te Te Sb Te Ge Te Sb Te Te Sb Te Ge Te Sb Te Te Sb Te Ge Te Sb Te Te Sb Te Ge Te Sb Te", "substrate_atoms": 126, "positions_from_the_learned_potential_A": [[-3.03, -6.93, 6.58], [-0.11, -5.86, 6.56], [-1.44, -4.66, 7.88], [1.43, -3.66, 8.06], [-1.43, -2.39, 7.78], [-0.06, -1.3, 9.21], [5.8, -7.2, 9.32], [-1.44, -3.59, 10.81], [1.41, -4.89, 10.91], [-0.01, -5.98, 12.22], [2.9, -7.14, 12.24], [5.83, -8.29, 12.26], [-1.51, -2.26, 13.58], [4.39, -10.67, 13.66], [0.01, -7.1, 15.16], [-2.97, -5.83, 15.25], [1.45, -4.72, 16.56], [-1.48, -3.57, 16.58], [4.37, -9.55, 16.6], [5.78, -8.44, 17.92], [0.01, -0.03, 18.0], [1.47, -3.6, 19.5], [-1.51, -4.88, 19.59], [-2.93, -5.98, 20.9], [-0.02, -7.14, 20.92], [-0.01, -1.15, 20.94], [4.32, -9.39, 22.26], [-1.45, -3.54, 22.34], [-2.91, -7.1, 23.84], [-0.06, -5.83, 23.92], [-1.47, -4.72, 25.24], [1.44, -3.57, 25.26], [-1.47, -2.42, 25.28], [-0.06, -1.32, 26.6], [5.83, -7.17, 26.69], [-1.51, -3.66, 28.16], [1.41, -4.86, 28.3], [0.01, -5.97, 29.66], [2.9, -7.12, 29.76], [5.76, -8.26, 29.56], [-1.69, -2.31, 30.83], [4.22, -10.65, 31.16], [2.8, -6.93, 6.58], [5.73, -5.86, 6.56], [4.39, -4.66, 7.88], [-1.49, -10.8, 8.06], [-4.35, -9.53, 7.78], [-2.98, -8.43, 9.21], [-5.87, -7.2, 9.32], [4.39, -3.59, 10.81], [-1.51, -12.02, 10.91], [5.83, -5.98, 12.22], [8.73, -7.14, 12.24], [-5.85, -8.29, 12.26], [-4.43, -9.39, 13.58], [1.47, -3.54, 13.66], [5.84, -7.1, 15.16], [2.86, -5.83, 15.25], [-1.47, -11.85, 16.56], [4.36, -3.57, 16.58], [1.45, -2.42, 16.6], [-5.89, -8.44, 17.92], [-2.91, -7.17, 18.0], [-1.45, -10.74, 19.5], [4.32, -4.88, 19.59], [2.91, -5.98, 20.9], [5.82, -7.14, 20.92], [-2.93, -8.29, 20.94], [1.4, -2.26, 22.26], [-4.37, -10.67, 22.34], [2.93, -7.1, 23.84], [5.78, -5.83, 23.92], [4.37, -4.72, 25.24], [-1.48, -10.7, 25.26], [-4.39, -9.55, 25.28], [-2.98, -8.45, 26.6], [-5.83, -7.16, 26.7], [4.36, -3.7, 28.13], [-1.48, -12.03, 28.27], [5.86, -5.98, 29.65], [-0.05, -0.07, 29.62], [-5.88, -8.28, 29.62], [-4.5, -9.49, 30.78], [1.23, -3.36, 31.04], [-0.11, -14.07, 6.58], [-5.95, -5.86, 6.56], [1.48, -11.79, 7.88], [-4.4, -3.66, 8.06], [1.49, -9.53, 7.78], [2.85, -8.43, 9.21], [-0.03, -7.2, 9.32], [1.48, -10.72, 10.81], [-4.42, -4.89, 10.91], [-5.85, -5.98, 12.22], [-2.94, -7.14, 12.24], [-0.01, -8.29, 12.26], [1.4, -9.39, 13.58], [-1.45, -10.67, 13.66], [-5.83, -7.1, 15.16], [-0.06, -12.96, 15.25], [-4.39, -4.72, 16.56], [1.44, -10.7, 16.58], [-1.47, -9.55, 16.6], [-0.06, -8.44, 17.92], [2.93, -7.17, 18.0], [-4.37, -3.6, 19.5], [1.4, -12.01, 19.59], [-0.01, -13.12, 20.9], [-5.86, -7.14, 20.92], [2.91, -8.29, 20.94], [-1.51, -9.39, 22.26], [1.47, -10.67, 22.34], [0.01, -14.24, 23.84], [-5.89, -5.83, 23.92], [1.45, -11.85, 25.24], [4.36, -10.7, 25.26], [1.45, -9.55, 25.28], [2.86, -8.46, 26.6], [0.02, -7.16, 26.71], [1.47, -10.77, 28.18], [-4.43, -4.89, 28.3], [-5.81, -6.0, 29.67], [-2.93, -7.17, 29.63], [0.01, -8.25, 29.59], [1.34, -9.41, 30.88], [-1.54, -10.52, 31.0], [-2.38, -7.63, 58.24], [-0.19, -8.77, 56.54], [-2.38, -9.9, 54.51], [-2.38, -7.45, 52.85], [-0.2, -8.62, 51.16], [-0.19, -6.23, 49.14], [-2.38, -7.39, 47.44], [-0.2, -8.7, 44.45], [-2.39, -9.86, 42.75], [-2.39, -7.46, 40.73], [-0.2, -8.64, 39.03], [-0.19, -6.15, 37.31], [-2.42, -7.32, 35.34], [-0.36, -8.43, 33.58], [-4.57, -4.07, 58.24], [-2.38, -5.2, 56.54], [-4.57, -6.34, 54.51], [-4.57, -3.88, 52.85], [-2.38, -5.05, 51.16], [-2.38, -2.66, 49.14], [-4.57, -3.82, 47.44], [-2.39, -5.13, 44.45], [-4.58, -6.29, 42.75], [-4.57, -3.9, 40.73], [-2.38, -5.07, 39.03], [-2.37, -2.63, 37.32], [-4.58, -3.79, 35.34], [-2.41, -4.94, 33.53], [2.0, -7.63, 58.24], [4.19, -8.77, 56.54], [1.99, -9.9, 54.51], [1.99, -7.45, 52.85], [4.18, -8.62, 51.16], [4.18, -6.23, 49.14], [1.99, -7.39, 47.44], [4.18, -8.7, 44.45], [1.99, -9.86, 42.75], [1.99, -7.46, 40.73], [4.18, -8.64, 39.03], [4.18, -6.22, 37.25], [1.98, -7.42, 35.39], [4.19, -8.41, 33.64], [-0.19, -4.07, 58.24], [2.0, -5.2, 56.54], [-0.19, -6.34, 54.51], [-0.2, -3.88, 52.85], [1.99, -5.05, 51.16], [1.99, -2.66, 49.14], [-0.19, -3.82, 47.44], [1.99, -5.13, 44.45], [-0.2, -6.29, 42.75], [-0.2, -3.9, 40.73], [1.99, -5.07, 39.03], [1.96, -2.61, 37.32], [-0.15, -3.74, 35.33], [2.08, -4.97, 33.68], [6.37, -7.63, 58.24], [-0.19, -1.63, 56.54], [-2.38, -2.77, 54.51], [6.37, -7.45, 52.85], [-0.2, -1.49, 51.16], [-0.19, -13.37, 49.14], [6.37, -7.39, 47.44], [-0.2, -1.56, 44.45], [-2.39, -2.72, 42.75], [6.37, -7.46, 40.73], [-0.2, -1.5, 39.03], [-0.21, -13.3, 37.35], [6.4, -7.39, 35.4], [-0.02, -1.23, 33.56], [4.18, -4.07, 58.24], [6.38, -5.2, 56.54], [4.18, -6.34, 54.51], [4.18, -3.88, 52.85], [-2.38, -12.19, 51.16], [-2.38, -9.8, 49.14], [4.18, -3.82, 47.44], [-2.39, -12.27, 44.45], [4.18, -6.29, 42.75], [4.18, -3.9, 40.73], [-2.38, -12.21, 39.03], [-2.39, -9.73, 37.35], [4.19, -3.68, 35.39], [-2.42, -12.05, 33.71], [-6.76, -7.63, 58.24], [-4.57, -8.77, 56.54], [1.99, -2.77, 54.51], [-6.76, -7.45, 52.85], [-4.57, -8.62, 51.16], [-4.57, -6.23, 49.14], [-6.76, -7.39, 47.44], [-4.58, -8.7, 44.45], [1.99, -2.72, 42.75], [-6.76, -7.46, 40.73], [-4.57, -8.64, 39.03], [-4.58, -6.11, 37.44], [-6.74, -7.31, 35.37], [-4.6, -8.41, 33.62], [-0.19, -11.2, 58.24], [2.0, -12.34, 56.54], [-0.19, -13.47, 54.51], [-0.2, -11.02, 52.85], [1.99, -12.19, 51.16], [1.99, -9.8, 49.14], [-0.19, -10.95, 47.44], [1.99, -12.27, 44.45], [-0.2, -13.43, 42.75], [-0.2, -11.03, 40.73], [1.99, -12.21, 39.03], [2.01, -9.76, 37.34], [-0.23, -10.85, 35.34], [1.98, -12.02, 33.6]], "relaxed_positions_A": [[-3.03, -6.93, 6.58], [-0.11, -5.86, 6.56], [-1.44, -4.66, 7.88], [1.43, -3.66, 8.06], [-1.43, -2.39, 7.78], [-0.06, -1.3, 9.21], [5.8, -7.2, 9.32], [-1.44, -3.59, 10.81], [1.41, -4.89, 10.91], [-0.01, -5.98, 12.22], [2.9, -7.14, 12.24], [5.83, -8.29, 12.26], [-1.51, -2.26, 13.58], [4.39, -10.67, 13.66], [0.01, -7.1, 15.16], [-2.97, -5.83, 15.25], [1.45, -4.72, 16.56], [-1.48, -3.57, 16.58], [4.37, -9.55, 16.6], [5.78, -8.44, 17.92], [0.01, -0.03, 18.0], [1.47, -3.6, 19.5], [-1.51, -4.88, 19.59], [-2.93, -5.98, 20.9], [-0.02, -7.14, 20.92], [-0.01, -1.15, 20.94], [4.32, -9.39, 22.26], [-1.45, -3.54, 22.34], [-2.91, -7.1, 23.84], [-0.06, -5.83, 23.92], [-1.47, -4.72, 25.24], [1.44, -3.57, 25.26], [-1.47, -2.42, 25.28], [-0.05, -1.31, 26.6], [5.84, -7.16, 26.68], [-1.51, -3.64, 28.16], [1.37, -4.85, 28.32], [-0.03, -5.99, 29.67], [2.87, -7.17, 29.61], [5.76, -8.28, 29.55], [-1.69, -2.3, 30.86], [4.23, -10.63, 31.11], [2.8, -6.93, 6.58], [5.73, -5.86, 6.56], [4.39, -4.66, 7.88], [-1.49, -10.8, 8.06], [-4.35, -9.53, 7.78], [-2.98, -8.43, 9.21], [-5.87, -7.2, 9.32], [4.39, -3.59, 10.81], [-1.51, -12.02, 10.91], [5.83, -5.98, 12.22], [8.73, -7.14, 12.24], [-5.85, -8.29, 12.26], [-4.43, -9.39, 13.58], [1.47, -3.54, 13.66], [5.84, -7.1, 15.16], [2.86, -5.83, 15.25], [-1.47, -11.85, 16.56], [4.36, -3.57, 16.58], [1.45, -2.42, 16.6], [-5.89, -8.44, 17.92], [-2.91, -7.17, 18.0], [-1.45, -10.74, 19.5], [4.32, -4.88, 19.59], [2.91, -5.98, 20.9], [5.82, -7.14, 20.92], [-2.93, -8.29, 20.94], [1.4, -2.26, 22.26], [-4.37, -10.67, 22.34], [2.93, -7.1, 23.84], [5.78, -5.83, 23.92], [4.37, -4.72, 25.24], [-1.48, -10.7, 25.26], [-4.39, -9.55, 25.28], [-2.97, -8.45, 26.6], [-5.83, -7.16, 26.69], [4.35, -3.69, 28.13], [-1.53, -12.0, 28.29], [5.81, -5.99, 29.65], [-0.09, -0.08, 29.53], [-5.89, -8.27, 29.6], [-4.51, -9.49, 30.81], [1.23, -3.38, 30.99], [-0.11, -14.07, 6.58], [-5.95, -5.86, 6.56], [1.48, -11.79, 7.88], [-4.4, -3.66, 8.06], [1.49, -9.53, 7.78], [2.85, -8.43, 9.21], [-0.03, -7.2, 9.32], [1.48, -10.72, 10.81], [-4.42, -4.89, 10.91], [-5.85, -5.98, 12.22], [-2.94, -7.14, 12.24], [-0.01, -8.29, 12.26], [1.4, -9.39, 13.58], [-1.45, -10.67, 13.66], [-5.83, -7.1, 15.16], [-0.06, -12.96, 15.25], [-4.39, -4.72, 16.56], [1.44, -10.7, 16.58], [-1.47, -9.55, 16.6], [-0.06, -8.44, 17.92], [2.93, -7.17, 18.0], [-4.37, -3.6, 19.5], [1.4, -12.01, 19.59], [-0.01, -13.12, 20.9], [-5.86, -7.14, 20.92], [2.91, -8.29, 20.94], [-1.51, -9.39, 22.26], [1.47, -10.67, 22.34], [0.01, -14.24, 23.84], [-5.89, -5.83, 23.92], [1.45, -11.85, 25.24], [4.36, -10.7, 25.26], [1.45, -9.55, 25.28], [2.87, -8.45, 26.6], [0.03, -7.15, 26.7], [1.45, -10.76, 28.17], [-4.46, -4.87, 28.33], [-5.86, -6.01, 29.68], [-2.95, -7.19, 29.53], [-0.01, -8.26, 29.6], [1.34, -9.41, 30.9], [-1.53, -10.56, 30.97], [-2.38, -7.62, 58.26], [-0.19, -8.75, 56.56], [-2.38, -9.89, 54.54], [-2.39, -7.44, 52.88], [-0.2, -8.61, 51.18], [-0.2, -6.21, 49.16], [-2.38, -7.37, 47.46], [-0.2, -8.68, 44.47], [-2.39, -9.84, 42.77], [-2.39, -7.45, 40.75], [-0.2, -8.62, 39.06], [-0.2, -6.17, 37.33], [-2.4, -7.35, 35.27], [-0.26, -8.44, 33.52], [-4.57, -4.05, 58.26], [-2.38, -5.19, 56.56], [-4.57, -6.32, 54.54], [-4.57, -3.87, 52.88], [-2.38, -5.04, 51.18], [-2.38, -2.65, 49.16], [-4.57, -3.8, 47.46], [-2.39, -5.12, 44.47], [-4.58, -6.28, 42.77], [-4.58, -3.88, 40.75], [-2.39, -5.06, 39.06], [-2.37, -2.64, 37.34], [-4.57, -3.8, 35.35], [-2.4, -4.93, 33.57], [1.99, -7.62, 58.26], [4.19, -8.75, 56.56], [1.99, -9.89, 54.54], [1.99, -7.44, 52.88], [4.18, -8.61, 51.18], [4.18, -6.21, 49.16], [1.99, -7.37, 47.46], [4.18, -8.68, 44.47], [1.99, -9.84, 42.77], [1.99, -7.45, 40.75], [4.18, -8.62, 39.06], [4.19, -6.17, 37.3], [2.0, -7.4, 35.44], [4.21, -8.42, 33.69], [-0.19, -4.05, 58.26], [2.0, -5.19, 56.56], [-0.19, -6.32, 54.54], [-0.2, -3.87, 52.88], [1.99, -5.04, 51.18], [1.99, -2.65, 49.16], [-0.19, -3.8, 47.46], [1.99, -5.12, 44.47], [-0.2, -6.28, 42.77], [-0.2, -3.88, 40.75], [1.99, -5.06, 39.06], [1.95, -2.6, 37.36], [-0.15, -3.73, 35.36], [2.07, -4.95, 33.73], [6.37, -7.62, 58.26], [-0.19, -1.62, 56.56], [-2.38, -2.75, 54.54], [6.37, -7.44, 52.88], [-0.2, -1.47, 51.18], [-0.2, -13.35, 49.16], [6.37, -7.37, 47.46], [-0.2, -1.55, 44.47], [-2.39, -2.71, 42.77], [6.37, -7.45, 40.75], [-0.2, -1.49, 39.06], [-0.21, -13.3, 37.37], [6.4, -7.37, 35.47], [-0.11, -1.27, 33.58], [4.18, -4.05, 58.26], [6.38, -5.19, 56.56], [4.18, -6.32, 54.54], [4.18, -3.87, 52.88], [-2.38, -12.17, 51.18], [-2.38, -9.78, 49.16], [4.18, -3.8, 47.46], [-2.39, -12.25, 44.47], [4.18, -6.28, 42.77], [4.18, -3.88, 40.75], [-2.39, -12.19, 39.06], [-2.38, -9.73, 37.39], [4.19, -3.62, 35.38], [-2.41, -12.05, 33.75], [-6.76, -7.62, 58.26], [-4.57, -8.75, 56.56], [1.99, -2.75, 54.54], [-6.76, -7.44, 52.88], [-4.57, -8.61, 51.18], [-4.57, -6.21, 49.16], [-6.76, -7.37, 47.46], [-4.58, -8.68, 44.47], [1.99, -2.71, 42.77], [-6.76, -7.45, 40.75], [-4.57, -8.62, 39.06], [-4.58, -6.15, 37.45], [-6.75, -7.33, 35.33], [-4.59, -8.45, 33.46], [-0.19, -11.19, 58.26], [2.0, -12.32, 56.56], [-0.19, -13.46, 54.54], [-0.2, -11.0, 52.88], [1.99, -12.17, 51.18], [1.99, -9.78, 49.16], [-0.19, -10.94, 47.46], [1.99, -12.25, 44.47], [-0.2, -13.41, 42.77], [-0.2, -11.02, 40.75], [1.99, -12.19, 39.06], [2.0, -9.76, 37.36], [-0.22, -10.82, 35.33], [1.96, -12.03, 33.62]], "largest_force_eV_per_A": 0.025}, "notes_on_the_results": {"warnings": ["Spin–orbit coupling may close or invert GeSb₂Te₄'s gap, so its edges may be out by a few tenths of an eV.", "The comparison with measurements had no search of the whole zone, and took every spin–orbit shift from r²SCAN, so it doesn't test how the edges of GeSb₂Te₄ are found here."]}, "run_times": ["structure search with the learned potential PET-MAD and D3 (238 atoms): 183 s on 16 vCPUs (Intel Xeon).", "r²SCAN+rVV10 potentials and edges of a bulk crystal in our DFT code, 2 runs (7 to 14 atoms): 8 to 18 s each on 16 vCPUs (AMD EPYC, Intel Xeon).", "HSE06 band edges of a bulk crystal in our DFT code, 2 runs (7 to 14 atoms): 17 to 31 s each on 16 vCPUs (AMD EPYC).", "r²SCAN+rVV10 relaxation of a slab in our DFT code (238 atoms): 1,580 s on 60 vCPUs (Intel Xeon).", "r²SCAN+rVV10 single point of a slab in our DFT code, 3 runs (112 to 238 atoms): 76 to 806 s each on 16 vCPUs (Intel Xeon).", "r²SCAN+rVV10 relaxation of a slab in our DFT code, 2 runs (112 to 126 atoms): 118 to 221 s each on 16 vCPUs (Intel Xeon).", "r²SCAN+rVV10 relaxation of a slab in our DFT code, with no result as it stopped with an error, 2 runs: 737 to 859 s each on 16 vCPUs (Intel Xeon).", "HSE06 band edges of Sr₃P₄, at listed points and over the zone, in our DFT code (14 atoms): 28 s on 16 vCPUs (AMD EPYC).", "HSE06 band edges of GeSb₂Te₄, at listed points and over the zone, in our DFT code (7 atoms): 35 s on 16 vCPUs (Intel Xeon).", "HSE06 band edges of GeSb₂Te₄ over the zone, without and with spin–orbit coupling, each started from r²SCAN, in our DFT code (7 atoms): 131 s on 16 vCPUs (Intel Xeon)."]}